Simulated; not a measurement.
{"material": "P6₃/mmc MoS₂(0001) on Pnma NdBO₃(011)", "family": "junctions of semiconductors and insulators", "design": {"substrate": "NdBO3", "film": "MoS2", "fit": 1}, "method": "One abrupt interface between two stoichiometric slabs in vacuum, at 0 K, with the film strained to the substrate. Indices are on the axes of each space group's standard setting. Each crystal was relaxed beforehand in r²SCAN+rVV10 in VASP. The learned potential PET-MAD ranked its faces and endings, and with D3 chose the arrangement, and but for magnetic metals and some other magnets set the film's thinning and inner displacements and each slab's far face, which DFT holds as they are. r²SCAN+rVV10 in our DFT code (PAW, 480 eV, dipole correction) relaxed up to 6 Å on each side of the interface, and the same atoms of each slab alone, for up to three pairs of endings. The values are those of the pair with the highest work of separation less the cost of its two cuts, which is the potential's less what the bare slabs gain in DFT. Band edges are those of the unstrained bulk crystals in HSE06, plus any spin–orbit shift from r²SCAN in VASP, lined up by the atoms' potentials in each slab's middle, and followed to the interface along any field there.", "check_against_measurements": {"summary": "The valence offsets were compared with published measurements on 103 pairs, whatever face was measured, and the conduction offsets on 40, many of them derived from measured gaps. They were 0.91 and 0.93 eV off (root mean square). Half of the valence offsets were within 0.38 eV, but 19 missed by over 1 eV, and the worst by 3.9 eV. Sorted afterwards, those with a face that is said to be made neutral by a partly filled plane, or with a warning of a field, did no better than predicting no change, and those with a gap of over 6 eV were about 1.2 eV off. The work and the dipole are unchecked. About a fifth of the library was added after this comparison: most of its magnets, ordered alloys and semimetals, every crystal of over 24 atoms, and those with Pr, Nd or a noble gas.", "properties": {"valence offset": {"bar": "missed, with a mean error in a change of 0.92 eV, against a bar of 0.35 and 1.76 for predicting no change", "least_change_taken_as_resolved": "0.95 eV"}, "conduction offset": {"bar": "missed, with a mean error in a change of 0.70 eV, against a bar of 0.35 and 1.42 for predicting no change", "least_change_taken_as_resolved": "0.95 eV"}}}, "warnings": ["The 4f electrons of Nd are held in the core, as for a trivalent atom, by pslibrary's PAW files with an added f projector that was set by agreement with VASP.", "In real NdBO₃, 4f levels can lie inside this gap, which may then be narrower by half an eV or more, and neither code has them.", "Nothing tests how far the two crystals would react in time, or whether this interface could be grown. Other faces, endings or oxygen contents can give very different values."], "substrate": {"formula": "NdBO3", "space_group": "Pnma", "lattice_lengths_A": [5.695, 5.04, 8.076], "face": "(011)", "cells_in_the_ending": 1, "outer_planes_before_relaxing": "Nd₂O₂, O₄ at 0.7 Å, B₄ at 1.4 Å, O₄ at 2.2 Å", "on_the_relaxed_bare_face": "each element's outermost atom lies at a depth of 0.0 Å for O, 0.2 Å for Nd and 1.3 Å for B", "hse06_gap_eV": 6.42, "r2scan_rvv10_gap_without_spin_orbit_coupling_eV": 5.26, "spin_orbit_coupling_included": true, "bare_ionisation_energy_eV": 5.77, "bare_electron_affinity_eV": -0.65}, "film": {"formula": "MoS2", "space_group": "P6_3/mmc", "lattice_lengths_A": [3.175, 3.175, 12.402], "face": "(0001)", "cells_in_the_ending": 1, "outer_planes_before_relaxing": "S, Mo at 1.6 Å", "on_the_relaxed_bare_face": "each element's outermost atom lies at a depth of 0.0 Å for S and 1.5 Å for Mo", "note": "The lattice lengths are the unstrained crystal's, and the bare levels the strained film's.", "hse06_gap_eV": 1.45, "r2scan_rvv10_gap_without_spin_orbit_coupling_eV": 1.01, "spin_orbit_coupling_included": true, "bare_ionisation_energy_eV": 5.81, "bare_electron_affinity_eV": 4.37}, "fit": "6 cells of MoS₂(0001) on 1 of NdBO₃(011), with [1-100] along [100], in 54.2 Å² and 172 atoms; the film is strained by +3.6% and −0.1% in the plane and −0.4% along its normal", "values": {"valence_offset_eV": 0.24, "conduction_offset_eV": -4.73, "work_of_separation_J_per_m2": 0.44, "shortest_distance_across_A": 3.15, "interface_dipole_eV": 0.29, "alignment": "straddling (type I), with the lower conduction edge in MoS₂ and the higher valence edge in MoS₂"}, "standard_errors": {}, "definitions": {"valence_offset_eV": "The film's valence edge less the substrate's.", "conduction_offset_eV": "The film's conduction edge less the substrate's.", "work_of_separation_J_per_m2": "The energy to part the interface into two relaxed slabs, with the film still strained.", "shortest_distance_across_A": "The shortest distance between an atom of the substrate and one of the film.", "interface_dipole_eV": "How far joining raises the film's levels against the substrate's, from where a common vacuum level puts them."}, "search": ["the learned potential PET-MAD, with D3's dispersion, relaxed 32 placings, and has a work of separation of 0.63 J/m² for this one", "NdBO₃ ends, before relaxing and in one cell of its face, in Nd₂O₂, O₄ at 0.7 Å, B₄ at 1.4 Å, O₄ at 2.2 Å", "MoS₂ ends, before relaxing and in one cell of its face, in S, Mo at 1.6 Å", "the potential has no spin, and was given La in place of Nd"], "other_endings": [], "bonding": "shortest distance across 3.15 Å (S–O, the film's atom first); contacts within 1.17 times their covalent radii and 0.7 Å of both atoms' shortest: S–Nd 7.4 per nm² at 3.29–3.41 Å", "structure": {"cell_A": [[5.695, 0.0, 0.0], [0.0, 9.519, 0.0], [0.0, 0.0, 57.6]], "symbols": "Nd Nd O O O O O O B B B B O O O O O O Nd Nd Nd Nd O O O O O O B B B B O O O O O O Nd Nd Nd Nd O O O O O O B B B B O O O O O O Nd Nd Nd Nd O O O O O O B B B B O O O O O O Nd Nd Nd Nd O O O O O O B B B B O O O O O O Nd Nd S Mo S S Mo S S Mo S S Mo S S Mo S S Mo S S Mo S S Mo S S Mo S S Mo S S Mo S S Mo S S Mo S S Mo S S Mo S S Mo S S Mo S S Mo S S Mo S S Mo S S Mo S S Mo S S Mo S S Mo S", "substrate_atoms": 100, "positions_from_the_learned_potential_A": [[1.45, 2.32, 6.71], [1.4, 7.08, 6.71], [0.69, 4.68, 6.58], [2.15, 9.43, 6.58], [3.36, 5.96, 7.29], [5.19, 1.2, 7.28], [3.36, 3.52, 7.32], [5.18, 8.28, 7.32], [3.35, 4.75, 7.91], [5.19, 9.51, 7.91], [2.3, 9.44, 7.93], [0.54, 4.68, 7.93], [2.3, 1.11, 8.63], [0.54, 5.87, 8.63], [2.25, 8.27, 8.67], [0.59, 3.51, 8.67], [5.14, 0.01, 9.31], [3.4, 4.77, 9.31], [4.26, 2.39, 9.44], [4.29, 7.15, 9.43], [1.49, 4.86, 10.88], [1.36, 0.1, 10.87], [0.52, 7.2, 11.04], [2.33, 2.44, 11.04], [3.42, 8.56, 11.59], [5.12, 3.8, 11.59], [3.35, 6.19, 11.68], [5.19, 1.43, 11.68], [3.33, 7.41, 12.31], [5.22, 2.65, 12.31], [2.37, 2.47, 12.42], [0.48, 7.23, 12.42], [2.34, 3.69, 13.06], [0.5, 8.45, 13.06], [2.27, 1.32, 13.14], [0.58, 6.08, 13.14], [5.19, 2.68, 13.69], [3.35, 7.44, 13.69], [4.23, 5.03, 13.8], [4.32, 0.27, 13.8], [1.47, 7.52, 15.21], [1.38, 2.76, 15.21], [0.5, 0.35, 15.32], [2.34, 5.11, 15.32], [3.42, 1.71, 15.87], [5.12, 6.47, 15.87], [3.35, 8.86, 15.95], [5.19, 4.1, 15.95], [3.33, 0.55, 16.59], [5.22, 5.31, 16.59], [2.37, 5.14, 16.7], [0.48, 0.38, 16.7], [2.34, 6.36, 17.33], [0.5, 1.6, 17.33], [2.27, 3.99, 17.42], [0.58, 8.75, 17.42], [5.19, 5.35, 17.96], [3.35, 0.59, 17.96], [4.23, 7.69, 18.07], [4.32, 2.93, 18.07], [1.47, 0.67, 19.49], [1.38, 5.43, 19.49], [0.5, 3.02, 19.6], [2.34, 7.78, 19.6], [3.42, 4.38, 20.14], [5.12, 9.14, 20.14], [3.35, 2.01, 20.23], [5.19, 6.76, 20.23], [3.33, 3.22, 20.86], [5.22, 7.98, 20.86], [2.37, 7.81, 20.97], [0.48, 3.05, 20.97], [2.34, 9.03, 21.61], [0.5, 4.27, 21.61], [2.29, 6.66, 21.69], [0.56, 1.9, 21.69], [5.18, 8.01, 22.23], [3.36, 3.25, 22.23], [4.21, 0.84, 22.45], [4.33, 5.6, 22.45], [1.44, 3.32, 23.9], [1.41, 8.08, 23.9], [0.55, 5.69, 23.99], [2.29, 0.93, 23.98], [3.46, 6.97, 24.55], [5.08, 2.21, 24.56], [3.37, 4.62, 24.62], [5.16, 9.38, 24.62], [3.4, 5.82, 25.31], [5.14, 1.06, 25.31], [2.35, 0.95, 25.39], [0.5, 5.71, 25.4], [2.31, 2.19, 25.97], [0.53, 6.95, 25.97], [2.35, 9.26, 26.01], [0.49, 4.5, 26.02], [4.98, 1.07, 26.65], [3.55, 5.83, 26.66], [4.21, 3.41, 26.64], [4.32, 8.17, 26.63], [4.66, 4.49, 51.02], [5.61, 2.9, 49.48], [4.66, 4.49, 47.94], [5.61, 2.9, 44.89], [4.66, 4.49, 43.35], [5.61, 2.9, 41.81], [4.66, 4.48, 38.71], [5.61, 2.9, 37.17], [4.66, 4.48, 35.63], [5.61, 2.88, 32.62], [4.65, 4.47, 31.08], [5.62, 2.88, 29.56], [4.66, 7.66, 51.02], [5.61, 6.08, 49.48], [4.66, 7.66, 47.94], [5.61, 6.08, 44.89], [4.66, 7.66, 43.35], [5.61, 6.08, 41.81], [4.66, 7.66, 38.71], [5.61, 6.07, 37.17], [4.66, 7.66, 35.63], [5.61, 6.05, 32.63], [4.65, 7.63, 31.09], [5.6, 6.05, 29.53], [1.81, 6.08, 51.02], [2.77, 4.49, 49.48], [1.81, 6.08, 47.94], [2.77, 4.49, 44.89], [1.81, 6.08, 43.35], [2.77, 4.49, 41.81], [1.81, 6.07, 38.71], [2.76, 4.48, 37.17], [1.81, 6.07, 35.63], [2.76, 4.47, 32.62], [1.8, 6.05, 31.08], [2.76, 4.45, 29.54], [4.66, 1.32, 51.02], [5.61, 9.25, 49.48], [4.66, 1.32, 47.94], [5.61, 9.25, 44.89], [4.66, 1.32, 43.35], [5.61, 9.25, 41.81], [4.66, 1.31, 38.71], [5.61, 9.24, 37.17], [4.66, 1.31, 35.63], [5.61, 9.22, 32.62], [4.64, 1.28, 31.08], [5.61, 9.22, 29.55], [1.81, 9.25, 51.02], [2.77, 7.66, 49.48], [1.81, 9.25, 47.94], [2.77, 7.66, 44.89], [1.81, 9.25, 43.35], [2.77, 7.66, 41.81], [1.81, 9.24, 38.71], [2.76, 7.66, 37.17], [1.81, 9.24, 35.63], [2.76, 7.64, 32.62], [1.81, 9.23, 31.08], [2.76, 7.64, 29.55], [1.81, 2.9, 51.02], [2.77, 1.32, 49.48], [1.81, 2.9, 47.94], [2.77, 1.32, 44.89], [1.81, 2.9, 43.35], [2.77, 1.32, 41.81], [1.81, 2.9, 38.71], [2.76, 1.31, 37.17], [1.81, 2.9, 35.63], [2.76, 1.29, 32.63], [1.82, 2.87, 31.08], [2.76, 1.29, 29.53]], "relaxed_positions_A": [[1.45, 2.32, 6.71], [1.4, 7.08, 6.71], [0.69, 4.68, 6.58], [2.15, 9.43, 6.58], [3.36, 5.96, 7.29], [5.19, 1.2, 7.28], [3.36, 3.52, 7.32], [5.18, 8.28, 7.32], [3.35, 4.75, 7.91], [5.19, 9.51, 7.91], [2.3, 9.44, 7.93], [0.54, 4.68, 7.93], [2.3, 1.11, 8.63], [0.54, 5.87, 8.63], [2.25, 8.27, 8.67], [0.59, 3.51, 8.67], [5.14, 0.01, 9.31], [3.4, 4.77, 9.31], [4.26, 2.39, 9.44], [4.29, 7.15, 9.43], [1.49, 4.86, 10.88], [1.36, 0.1, 10.87], [0.52, 7.2, 11.04], [2.33, 2.44, 11.04], [3.42, 8.56, 11.59], [5.12, 3.8, 11.59], [3.35, 6.19, 11.68], [5.19, 1.43, 11.68], [3.33, 7.41, 12.31], [5.22, 2.65, 12.31], [2.37, 2.47, 12.42], [0.48, 7.23, 12.42], [2.34, 3.69, 13.06], [0.5, 8.45, 13.06], [2.27, 1.32, 13.14], [0.58, 6.08, 13.14], [5.19, 2.68, 13.69], [3.35, 7.44, 13.69], [4.23, 5.03, 13.8], [4.32, 0.27, 13.8], [1.47, 7.52, 15.21], [1.38, 2.76, 15.21], [0.5, 0.35, 15.32], [2.34, 5.11, 15.32], [3.42, 1.71, 15.87], [5.12, 6.47, 15.87], [3.35, 8.86, 15.95], [5.19, 4.1, 15.95], [3.33, 0.55, 16.59], [5.22, 5.31, 16.59], [2.37, 5.14, 16.7], [0.48, 0.38, 16.7], [2.34, 6.36, 17.33], [0.5, 1.6, 17.33], [2.27, 3.99, 17.42], [0.58, 8.75, 17.42], [5.19, 5.35, 17.96], [3.35, 0.59, 17.96], [4.23, 7.69, 18.07], [4.32, 2.93, 18.07], [1.47, 0.67, 19.49], [1.38, 5.43, 19.49], [0.5, 3.02, 19.6], [2.34, 7.78, 19.6], [3.42, 4.38, 20.14], [5.12, 9.14, 20.14], [3.35, 2.01, 20.23], [5.19, 6.76, 20.23], [3.33, 3.22, 20.86], [5.22, 7.98, 20.86], [2.37, 7.81, 20.97], [0.48, 3.05, 20.97], [2.34, 9.03, 21.61], [0.5, 4.27, 21.61], [2.29, 6.66, 21.7], [0.56, 1.9, 21.7], [5.18, 8.02, 22.24], [3.36, 3.26, 22.24], [4.2, 0.84, 22.35], [4.34, 5.6, 22.35], [1.45, 3.32, 23.78], [1.4, 8.08, 23.78], [0.52, 5.69, 23.9], [2.33, 0.93, 23.9], [3.44, 7.0, 24.48], [5.11, 2.24, 24.47], [3.35, 4.65, 24.52], [5.19, 9.4, 24.52], [3.39, 5.84, 25.22], [5.15, 1.07, 25.22], [2.34, 0.97, 25.3], [0.51, 5.73, 25.3], [2.31, 2.21, 25.86], [0.54, 6.97, 25.86], [2.32, 9.28, 25.93], [0.53, 4.52, 25.93], [4.96, 1.08, 26.57], [3.58, 5.84, 26.57], [4.23, 3.43, 26.37], [4.31, 8.19, 26.38], [4.62, 4.44, 50.86], [5.58, 2.85, 49.32], [4.62, 4.44, 47.78], [5.58, 2.85, 44.73], [4.62, 4.44, 43.19], [5.58, 2.85, 41.65], [4.62, 4.43, 38.55], [5.58, 2.84, 37.01], [4.62, 4.43, 35.47], [5.61, 2.84, 32.37], [4.65, 4.42, 30.83], [5.61, 2.83, 29.3], [4.62, 7.61, 50.86], [5.58, 6.02, 49.32], [4.62, 7.61, 47.78], [5.58, 6.02, 44.73], [4.62, 7.61, 43.19], [5.58, 6.02, 41.65], [4.62, 7.6, 38.55], [5.58, 6.02, 37.01], [4.62, 7.6, 35.47], [5.62, 6.0, 32.37], [4.65, 7.59, 30.83], [5.61, 6.0, 29.28], [1.77, 6.02, 50.86], [2.73, 4.44, 49.32], [1.77, 6.02, 47.78], [2.73, 4.44, 44.73], [1.77, 6.02, 43.19], [2.73, 4.44, 41.65], [1.77, 6.02, 38.55], [2.73, 4.43, 37.01], [1.77, 6.02, 35.47], [2.76, 4.42, 32.36], [1.8, 6.0, 30.81], [2.76, 4.41, 29.29], [4.62, 1.26, 50.86], [5.58, 9.19, 49.32], [4.62, 1.26, 47.78], [5.58, 9.19, 44.73], [4.62, 1.26, 43.19], [5.58, 9.2, 41.65], [4.62, 1.26, 38.55], [5.58, 9.19, 37.01], [4.62, 1.26, 35.47], [5.61, 9.18, 32.37], [4.64, 1.25, 30.83], [5.61, 9.18, 29.3], [1.77, 9.2, 50.86], [2.73, 7.61, 49.32], [1.77, 9.2, 47.78], [2.73, 7.61, 44.73], [1.77, 9.2, 43.19], [2.73, 7.61, 41.65], [1.77, 9.19, 38.55], [2.73, 7.6, 37.01], [1.77, 9.19, 35.47], [2.75, 7.59, 32.36], [1.81, 9.19, 30.83], [2.76, 7.6, 29.29], [1.77, 2.85, 50.86], [2.73, 1.26, 49.32], [1.77, 2.85, 47.78], [2.73, 1.26, 44.73], [1.77, 2.85, 43.19], [2.73, 1.26, 41.65], [1.77, 2.84, 38.55], [2.73, 1.26, 37.01], [1.77, 2.84, 35.47], [2.76, 1.25, 32.37], [1.81, 2.83, 30.83], [2.76, 1.25, 29.28]], "largest_force_eV_per_A": 0.068}, "run_times": ["structure search with the learned potential PET-MAD and D3 (172 atoms): 354 s on 16 vCPUs (AMD EPYC).", "r²SCAN+rVV10 potentials and edges of a bulk crystal in our DFT code, 2 runs (6 to 20 atoms): 5 to 11 s each on 16 vCPUs (Intel Xeon).", "HSE06 band edges of a bulk crystal in our DFT code (20 atoms): 146 s on 16 vCPUs (AMD EPYC).", "HSE06 band edges of a bulk crystal in our DFT code (6 atoms): 6 s on 16 vCPUs (AMD EPYC).", "r²SCAN+rVV10 relaxation of a slab in our DFT code, 3 runs (72 to 172 atoms): 44 to 1,495 s each on 16 vCPUs (AMD EPYC).", "r²SCAN+rVV10 single point of a slab in our DFT code, 3 runs (72 to 172 atoms): 26 to 324 s each on 16 vCPUs (AMD EPYC)."]}